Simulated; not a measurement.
{"material": "I4₁/amd YSi₂(001) on P-43m Cu₃VSe₄(100)", "family": "metals on semiconductors and insulators", "design": {"substrate": "Cu3VSe4", "film": "YSi2", "fit": 1}, "method": "One abrupt interface between two stoichiometric slabs in vacuum, at 0 K, with the film strained to the substrate. Indices are on the axes of each space group's standard setting. Each crystal was relaxed beforehand in r²SCAN+rVV10 in VASP. The learned potential PET-MAD ranked its faces and endings, and with D3 chose the arrangement, and but for magnetic metals and some other magnets set the film's thinning and inner displacements and each slab's far face, which DFT holds as they are. r²SCAN+rVV10 in our DFT code (PAW, 480 eV, dipole correction) relaxed up to 6 Å on each side of the interface, and the same atoms of each slab alone, for up to three pairs of endings. The values are those of the pair with the highest work of separation less the cost of its two cuts, which is the potential's less what the bare slabs gain in DFT. That pair's bare substrate is then looked up in a table, made once beforehand, of the slabs that this library's calculations relaxed for the same cut of that face. The lowest in the same cell and on the same k-mesh is taken, unless one on another mesh, or in a smaller cell that tiles this one, is clearly lower. Any with more paired anions is passed over. The table's slab is run as it stands, in this cell and on this k-mesh, and here it's 0.22 J/m² lower than the search's own. So the work of separation, the substrate's bare levels and the dipole are that slab's. The bare film is the search's own, and may not be its lowest. The field that carries the joined cell's band edges to the interface is still fitted with the search's own slab. Band edges are those of the unstrained bulk crystals in HSE06, plus any spin–orbit shift, lined up by the atoms' potentials in each slab's middle, and followed to the interface along any field there. The spin–orbit shifts of Cu₃VSe₄ are from r²SCAN in VASP.", "check_against_measurements": {"summary": "The barriers were compared with published measurements on 249 pairs, whatever face was measured and with a pair's two barriers related by its measured gap, and were 0.45 eV off for electrons and 0.53 for holes (root mean square), with the largest misses on wide gaps. Their differences between two substrates under one metal beat predicting none, though for electrons only narrowly without the gaps of over 5 eV, but those between two metals on one substrate didn't: they were 0.44 eV off against 0.38, though 70% of those measured at 0.2 eV or more had the right sign. The works were compared with those of 62 pairs, mostly from liquid drops on ceramics or glass and then raised by 28% (the median by which the solid metals' calculated surface energies exceed their liquids' measured surface tensions), and were 0.76 J/m² too high on average, most of all on nitrides, SiC and diamond, and their differences were worse than predicting none (1.04 against 0.54 J/m²). The dipole is unchecked. Where two metals' barriers were calculated to differ by 0.65 eV or more, the measured difference was typically a third of that, so a ranking of metals is the calculation's, and may not hold in real contacts. The 25 electron barriers that were calculated at 0.6 eV or less, with 1.5 eV or more for holes, were 0.5 eV too low on average. About a fifth of the library was added after this comparison: most of its magnets, ordered alloys and semimetals, every crystal of over 24 atoms, and those with Pr, Nd or a noble gas. Eleven electron barriers with those metals, seven of them Cr's, were then 0.77 eV off, or 0.43 without Cr on BN, which was 2.2 eV too low. Three more were stopped unfinished.", "properties": {"electron barrier": {"bar": "missed, with an error in a change of substrate of 0.63 eV, against a bar of 0.40 and 1.31 for predicting no change", "least_change_taken_as_resolved": "0.65 eV"}, "hole barrier": {"bar": "missed, with an error in a change of substrate of 0.80 eV, against a bar of 0.40 and 1.71 for predicting no change", "least_change_taken_as_resolved": "0.8 eV"}}, "failed": {"a barrier's change between two metals on one substrate": "an error of 0.44 eV, against a bar of 0.40 and 0.38 for predicting no change", "work of separation": "an error in a change of 1.04 J/m², against a bar of 0.45 and 0.54 for predicting no change"}}, "known_limit": "Against measurements of liquid metals on crystals with a gap, this method's works of separation did worse than predicting no change. They are those of ideal, clean faces, and can be many times the measured ones, above all on diamond, SiC and nitrides.", "warnings": ["Nothing tests how far the two crystals would react in time, or whether this interface could be grown. Other faces, endings or oxygen contents can give very different values."], "caution": "Some of these results are doubtful; see the notes after them.", "substrate": {"formula": "Cu3VSe4", "space_group": "P-43m", "lattice_lengths_A": [5.546, 5.546, 5.546], "face": "(100)", "cells_in_the_ending": 2, "outer_planes_before_relaxing": "Cu, Se₄ at 1.4 Å, Cu₄V₂ at 2.8 Å", "on_the_relaxed_bare_face": "each element's outermost atom lies at a depth of 0.0 Å for Se, 1.3 Å for Cu and 1.4 Å for V", "hse06_gap_eV": 1.7, "r2scan_rvv10_gap_without_spin_orbit_coupling_eV": 0.99, "spin_orbit_coupling_included": true, "bare_ionisation_energy_eV": 5.93, "bare_electron_affinity_eV": 4.24}, "film": {"formula": "YSi2", "space_group": "I4_1/amd", "lattice_lengths_A": [3.953, 3.953, 14.593], "face": "(001)", "cells_in_the_ending": 1, "outer_planes_before_relaxing": "Si, Y at 1.2 Å, Si at 2.4 Å", "on_the_relaxed_bare_face": "each element's outermost atom lies at a depth of 0.0 Å for Si and 1.1 Å for Y", "note": "The lattice lengths are the unstrained crystal's, and the bare levels the strained film's.", "bare_work_function_eV": 4.47}, "fit": "4 cells of YSi₂(001) on 2 of Cu₃VSe₄(100), with [100] along [011], in 61.5 Å² and 112 atoms; the film is strained by −0.8% and −0.8% in the plane and +1.2% along its normal", "values": {"electron_barrier_eV": 0.74, "hole_barrier_eV": 0.96, "work_of_separation_J_per_m2": 0.92, "shortest_distance_across_A": 2.29, "interface_dipole_eV": -0.5}, "standard_errors": {}, "definitions": {"electron_barrier_eV": "The substrate's conduction edge less the Fermi level.", "hole_barrier_eV": "The Fermi level less the substrate's valence edge.", "work_of_separation_J_per_m2": "The energy to part the interface into two relaxed slabs, with the film still strained.", "shortest_distance_across_A": "The shortest distance between an atom of the substrate and one of the film.", "interface_dipole_eV": "How far joining raises the film's levels against the substrate's, from where a common vacuum level puts them."}, "search": ["the learned potential PET-MAD, with D3's dispersion, relaxed 32 placings, and has a work of separation of 1.20 J/m² for this one, against its own bare slabs", "Cu₃VSe₄(100) is made neutral by a partly filled outer plane, and ends, before relaxing and in 2 cells of its face, in Cu, Se₄ at 1.4 Å, Cu₄V₂ at 2.8 Å", "YSi₂ ends, before relaxing and in one cell of its face, in Si, Y at 1.2 Å, Si at 2.4 Å"], "other_endings": [], "bonding": "shortest distance across 2.29 Å (Si–Cu, the film's atom first); contacts within 1.17 times their covalent radii and 0.7 Å of both atoms' shortest: Si–Cu 3.3 per nm² at 2.29 Å, Y–Cu 3.3 per nm² at 2.93 Å, Y–Se 6.5 per nm² at 3.27–3.54 Å", "structure": {"cell_A": [[5.546, 5.546, 0.0], [-5.546, 5.546, 0.0], [0.0, 0.0, 50.4]], "symbols": "Cu Se Se Se Se Cu Cu V Cu Cu V Se Se Se Se Cu Cu Se Se Se Se Cu Cu V Cu Cu V Se Se Se Se Cu Cu Se Se Se Se Cu Cu V Cu Cu V Se Se Se Se Cu Cu Se Se Se Se Cu Cu V Cu Cu V Se Se Se Se Cu Si Y Si Si Y Si Si Y Si Si Y Si Si Y Si Si Y Si Si Y Si Si Y Si Si Y Si Si Y Si Si Y Si Si Y Si Si Y Si Si Y Si Si Y Si Si Y Si", "substrate_atoms": 64, "positions_from_the_learned_potential_A": [[2.76, 2.77, 7.26], [-1.39, 9.7, 8.41], [1.38, 1.38, 8.41], [-1.47, 4.08, 8.36], [1.46, 7.0, 8.35], [0.02, 8.27, 9.74], [2.73, 5.56, 9.75], [-2.78, 8.31, 9.81], [-0.02, 2.81, 9.75], [-2.74, 5.52, 9.74], [2.77, 8.31, 9.72], [1.41, 4.13, 11.12], [-1.42, 6.96, 11.12], [1.41, 9.67, 11.1], [4.13, 6.96, 11.1], [2.77, 2.77, 12.53], [-2.77, 2.77, 12.53], [4.13, 4.13, 13.94], [-4.13, 6.96, 13.94], [-1.42, 4.13, 13.94], [1.42, 6.96, 13.94], [-0.0, 8.32, 15.3], [2.77, 5.55, 15.3], [2.77, 2.77, 15.3], [-0.0, 2.77, 15.3], [-2.77, 5.55, 15.3], [-2.77, 2.77, 15.3], [1.42, 4.13, 16.66], [-1.42, 6.96, 16.66], [1.42, 9.68, 16.66], [-1.42, 1.42, 16.66], [2.77, 2.77, 18.07], [-2.77, 2.77, 18.07], [4.13, 4.13, 19.49], [-4.13, 6.96, 19.49], [-1.42, 4.13, 19.49], [1.42, 6.96, 19.49], [-0.0, 8.32, 20.85], [2.77, 5.55, 20.85], [2.77, 2.77, 20.85], [-0.0, 2.77, 20.85], [-2.77, 5.55, 20.85], [-2.77, 2.77, 20.85], [1.42, 4.13, 22.2], [-1.42, 6.96, 22.2], [1.42, 9.68, 22.2], [-1.42, 1.42, 22.2], [2.78, 2.78, 23.63], [-2.76, 2.79, 23.61], [4.13, 4.13, 25.07], [1.44, 1.44, 25.07], [-1.39, 4.16, 25.01], [1.42, 6.96, 25.01], [-0.0, 8.27, 26.41], [2.73, 5.54, 26.4], [-2.76, 8.33, 26.43], [0.04, 2.85, 26.41], [-2.69, 5.58, 26.4], [-2.76, 2.79, 26.32], [1.48, 4.1, 27.85], [-1.45, 7.03, 27.85], [-4.12, 4.16, 27.68], [-1.39, 1.42, 27.69], [-2.74, 2.8, 29.05], [2.81, 5.58, 43.14], [-2.73, 2.81, 42.03], [2.81, 5.58, 40.84], [-1.34, 1.42, 39.58], [1.43, 6.97, 38.38], [-1.34, 1.42, 37.26], [-2.74, 2.8, 35.98], [2.81, 5.58, 34.86], [-2.73, 2.8, 33.66], [1.42, 6.97, 32.41], [-1.34, 1.4, 31.19], [-4.15, 6.94, 30.13], [0.04, 2.8, 43.14], [0.04, 5.58, 42.03], [0.04, 2.81, 40.84], [1.43, 4.19, 39.58], [-1.34, 4.19, 38.38], [1.43, 4.19, 37.26], [0.04, 5.57, 35.98], [0.04, 2.81, 34.86], [0.04, 5.58, 33.64], [-1.35, 4.19, 32.41], [1.46, 4.16, 31.05], [-1.33, 9.76, 30.13], [0.04, 8.35, 43.14], [-5.5, 5.58, 42.03], [0.04, 8.36, 40.84], [-4.12, 4.19, 39.58], [-1.34, 9.74, 38.38], [-4.12, 4.19, 37.26], [-5.51, 5.57, 35.98], [0.04, 8.34, 34.86], [-5.51, 5.58, 33.68], [4.19, 4.19, 32.42], [-4.14, 4.2, 31.19], [-1.3, 4.24, 30.12], [-2.73, 5.58, 43.14], [-2.73, 8.35, 42.03], [-2.73, 5.58, 40.84], [-1.34, 6.97, 39.58], [-4.12, 6.97, 38.38], [-1.34, 6.97, 37.26], [-2.74, 8.35, 35.98], [-2.73, 5.58, 34.86], [-2.73, 8.35, 33.66], [1.42, 1.42, 32.42], [-1.38, 6.99, 31.06], [1.37, 6.91, 30.12]], "relaxed_positions_A": [[2.76, 2.77, 7.26], [-1.39, 9.7, 8.41], [1.38, 1.38, 8.41], [-1.47, 4.08, 8.36], [1.46, 7.0, 8.35], [0.02, 8.27, 9.74], [2.73, 5.56, 9.75], [-2.78, 8.31, 9.81], [-0.02, 2.81, 9.75], [-2.74, 5.52, 9.74], [2.77, 8.31, 9.72], [1.41, 4.13, 11.12], [-1.42, 6.96, 11.12], [1.41, 9.67, 11.1], [4.13, 6.96, 11.1], [2.77, 2.77, 12.53], [-2.77, 2.77, 12.53], [4.13, 4.13, 13.94], [-4.13, 6.96, 13.94], [-1.42, 4.13, 13.94], [1.42, 6.96, 13.94], [0.0, 8.32, 15.3], [2.77, 5.55, 15.3], [2.77, 2.77, 15.3], [0.0, 2.77, 15.3], [-2.77, 5.55, 15.3], [-2.77, 2.77, 15.3], [1.42, 4.13, 16.66], [-1.42, 6.96, 16.66], [1.42, 9.68, 16.66], [-1.42, 1.42, 16.66], [2.77, 2.77, 18.07], [-2.77, 2.77, 18.07], [4.13, 4.13, 19.49], [-4.13, 6.96, 19.49], [-1.42, 4.13, 19.49], [1.42, 6.96, 19.49], [0.0, 8.32, 20.85], [2.77, 5.55, 20.85], [2.77, 2.77, 20.85], [0.0, 2.77, 20.85], [-2.77, 5.55, 20.85], [-2.77, 2.77, 20.85], [1.42, 4.13, 22.2], [-1.42, 6.96, 22.2], [1.42, 9.68, 22.2], [-1.42, 1.42, 22.2], [2.78, 2.78, 23.62], [-2.76, 2.78, 23.6], [4.15, 4.14, 25.03], [1.43, 1.43, 25.04], [-1.39, 4.16, 24.99], [1.42, 6.96, 25.0], [-0.01, 8.29, 26.38], [2.74, 5.54, 26.38], [-2.76, 8.33, 26.4], [0.04, 2.84, 26.38], [-2.7, 5.59, 26.38], [-2.76, 2.79, 26.31], [1.48, 4.1, 27.81], [-1.44, 7.03, 27.81], [-4.12, 4.16, 27.67], [-1.39, 1.42, 27.67], [-2.75, 2.8, 29.04], [2.81, 5.57, 43.22], [-2.74, 2.8, 42.12], [2.81, 5.58, 40.93], [-1.35, 1.42, 39.66], [1.42, 6.96, 38.46], [-1.35, 1.42, 37.34], [-2.74, 2.8, 36.06], [2.79, 5.59, 34.94], [-2.74, 2.8, 33.69], [1.41, 6.96, 32.39], [-1.35, 1.41, 31.21], [-4.15, 6.94, 30.16], [0.03, 2.8, 43.22], [0.04, 5.58, 42.12], [0.03, 2.81, 40.93], [1.42, 4.19, 39.66], [-1.35, 4.19, 38.46], [1.42, 4.19, 37.34], [0.03, 5.57, 36.06], [0.02, 2.82, 34.94], [0.03, 5.57, 33.67], [-1.36, 4.19, 32.39], [1.43, 4.17, 31.08], [-1.34, 9.75, 30.16], [0.03, 8.35, 43.22], [-5.51, 5.58, 42.12], [0.03, 8.36, 40.93], [-4.12, 4.19, 39.66], [-1.35, 9.74, 38.46], [-4.12, 4.19, 37.34], [-5.52, 5.57, 36.06], [0.05, 8.33, 34.94], [-5.51, 5.57, 33.75], [4.19, 4.18, 32.44], [-4.14, 4.19, 31.21], [-1.31, 4.23, 30.1], [-2.74, 5.57, 43.22], [-2.74, 8.35, 42.12], [-2.74, 5.58, 40.93], [-1.35, 6.96, 39.66], [-4.12, 6.96, 38.46], [-1.35, 6.97, 37.34], [-2.74, 8.34, 36.06], [-2.72, 5.56, 34.94], [-2.74, 8.34, 33.74], [1.42, 1.42, 32.44], [-1.37, 6.97, 31.08], [1.36, 6.91, 30.1]], "largest_force_eV_per_A": 0.014}, "notes_on_the_results": {"warnings": ["Cu₃VSe₄'s bare levels, and so the dipole, are those of its partly filled plane, and may be far from a real surface's. So may the line-up, where the crystals hardly bond.", "Alone, the slab of Cu₃VSe₄ has rearranged, moving an atom of Cu by 3.9 Å. Its bare levels are that slab's, and the work is measured against it.", "The method joins the film to the table's slab again only where under 0.5 J/m² of work is left, so this joined cell is the search's own, and may not be the lowest. A lower one would have a higher work, and could have another line-up and dipole.", "The comparison with measurements had each search's own bare slabs and joined cell, so it doesn't test a work that is found this way."]}, "run_times": ["structure search with the learned potential PET-MAD and D3 (112 atoms): 204 s on 16 vCPUs (AMD EPYC).", "r²SCAN+rVV10 potentials and edges of a bulk crystal in our DFT code (8 atoms): 6 s on 16 vCPUs (Intel Xeon).", "HSE06 band edges of a bulk crystal in our DFT code (8 atoms): 11 s on 16 vCPUs (Intel Xeon).", "r²SCAN+rVV10 relaxation of a slab in our DFT code, 3 runs (48 to 112 atoms): 51 to 217 s each on 16 vCPUs (Intel Xeon).", "r²SCAN+rVV10 single point of a slab in our DFT code, 3 runs (48 to 112 atoms): 32 to 451 s each on 16 vCPUs (Intel Xeon).", "r²SCAN+rVV10 single point of the table's slab in our DFT code (64 atoms): 89 s on 16 vCPUs (AMD EPYC).", "HSE06 band edges of Cu₃VSe₄, at listed points and over the zone, in our DFT code (8 atoms): 19 s on 16 vCPUs (AMD EPYC)."]}